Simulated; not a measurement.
{"material": "Cmce Ba₂PdF₆(111) on Cmcm BaPdS₂(010)", "family": "junctions of semiconductors and insulators", "design": {"substrate": "BaPdS2", "film": "Ba2PdF6", "fit": 1}, "method": "One abrupt interface between two stoichiometric slabs in vacuum, at 0 K, with the film strained to the substrate. Indices are on the axes of each space group's standard setting. Each crystal was relaxed beforehand in r²SCAN+rVV10 in VASP. The learned potential PET-MAD ranked its faces and endings, and with D3 chose the arrangement, and but for magnetic metals and some other magnets set the film's thinning and inner displacements and each slab's far face, which DFT holds as they are. r²SCAN+rVV10 in our DFT code (PAW, 480 eV, dipole correction) relaxed up to 6 Å on each side of the interface, and the same atoms of each slab alone, for up to three pairs of endings. The values are those of the pair with the highest work of separation less the cost of its two cuts, which is the potential's less what the bare slabs gain in DFT. Band edges are those of the unstrained bulk crystals in HSE06, plus any spin–orbit shift from r²SCAN in VASP, lined up by the atoms' potentials in each slab's middle, and followed to the interface along any field there.", "check_against_measurements": {"summary": "The valence offsets were compared with published measurements on 103 pairs, whatever face was measured, and the conduction offsets on 40, many of them derived from measured gaps. They were 0.91 and 0.93 eV off (root mean square). Half of the valence offsets were within 0.38 eV, but 19 missed by over 1 eV, and the worst by 3.9 eV. Sorted afterwards, those with a face that is said to be made neutral by a partly filled plane, or with a warning of a field, did no better than predicting no change, and those with a gap of over 6 eV were about 1.2 eV off. The work and the dipole are unchecked. About a fifth of the library was added after this comparison: most of its magnets, ordered alloys and semimetals, every crystal of over 24 atoms, and those with Pr, Nd or a noble gas.", "properties": {"valence offset": {"bar": "missed, with a mean error in a change of 0.92 eV, against a bar of 0.35 and 1.76 for predicting no change", "least_change_taken_as_resolved": "0.95 eV"}, "conduction offset": {"bar": "missed, with a mean error in a change of 0.70 eV, against a bar of 0.35 and 1.42 for predicting no change", "least_change_taken_as_resolved": "0.95 eV"}}}, "known_limit": "Our DFT code often warns that a k-mesh, which is shifted off Γ, lacks the crystal's symmetry. For 107 bulk crystals with that warning, the HSE06 gaps were within 0.1 eV of VASP's. Its effect on the slabs is untested.", "warnings": ["Nothing tests how far the two crystals would react in time, or whether this interface could be grown. Other faces, endings or oxygen contents can give very different values."], "caution": "Some of these results are doubtful; see the notes after them.", "substrate": {"formula": "BaPdS2", "space_group": "Cmcm", "lattice_lengths_A": [6.777, 10.667, 5.605], "face": "(010)", "cells_in_the_ending": 1, "outer_planes_before_relaxing": "Ba, S₂ at 0.6 Å, Pd₂ at 1.6 Å, S₂ at 2.6 Å", "on_the_relaxed_bare_face": "each element's outermost atom lies at a depth of 0.0 Å for Ba, 0.4 Å for S and 1.4 Å for Pd", "hse06_gap_eV": 1.2, "r2scan_rvv10_gap_without_spin_orbit_coupling_eV": 0.33, "spin_orbit_coupling_included": true, "bare_ionisation_energy_eV": 4.15, "bare_electron_affinity_eV": 2.94}, "film": {"formula": "Ba2PdF6", "space_group": "Cmce", "lattice_lengths_A": [17.05, 6.141, 6.14], "face": "(111)", "cells_in_the_ending": 1, "outer_planes_before_relaxing": "F, Ba at 0.4 Å, BaF at 1.6 Å, F₂ at 2.1 Å (the cut goes through a plane of F₃, and leaves it partly filled, with F)", "on_the_relaxed_bare_face": "each element's outermost atom lies at a depth of 0.0 Å for F, 0.7 Å for Ba and 2.9 Å for Pd", "note": "The lattice lengths are the unstrained crystal's, and the bare levels the strained film's.", "hse06_gap_eV": 4.02, "r2scan_rvv10_gap_without_spin_orbit_coupling_eV": 2.19, "spin_orbit_coupling_included": true, "bare_ionisation_energy_eV": 5.47, "bare_electron_affinity_eV": 1.45}, "fit": "1 cell of Ba₂PdF₆(111) on 2 of BaPdS₂(010), with [1-10] along [101], in 76.0 Å² and 170 atoms; the film is strained by +3.3% and −3.7% in the plane and +0.5% along its normal", "values": {"valence_offset_eV": -2.48, "conduction_offset_eV": 0.34, "work_of_separation_J_per_m2": 0.84, "shortest_distance_across_A": 2.49, "interface_dipole_eV": -1.16, "alignment": "straddling (type I), with the lower conduction edge in BaPdS₂ and the higher valence edge in BaPdS₂"}, "standard_errors": {}, "definitions": {"valence_offset_eV": "The film's valence edge less the substrate's.", "conduction_offset_eV": "The film's conduction edge less the substrate's.", "work_of_separation_J_per_m2": "The energy to part the interface into two relaxed slabs, with the film still strained.", "shortest_distance_across_A": "The shortest distance between an atom of the substrate and one of the film.", "interface_dipole_eV": "How far joining raises the film's levels against the substrate's, from where a common vacuum level puts them."}, "search": ["the learned potential PET-MAD, with D3's dispersion, relaxed 32 placings, and has a work of separation of 0.95 J/m² for this one", "BaPdS₂ ends, before relaxing and in one cell of its face, in Ba, S₂ at 0.6 Å, Pd₂ at 1.6 Å, S₂ at 2.6 Å", "Ba₂PdF₆ ends, before relaxing and in one cell of its face, in F, Ba at 0.4 Å, BaF at 1.6 Å, F₂ at 2.1 Å (the cut goes through a plane of F₃, and leaves it partly filled, with F)"], "other_endings": [], "bonding": "shortest distance across 2.49 Å (F–Ba, the film's atom first); contacts within 1.17 times their covalent radii and 0.7 Å of both atoms' shortest: F–Ba 6.6 per nm² at 2.49–2.89 Å, Ba–S 5.3 per nm² at 2.98–3.24 Å, Ba–Pd 2.6 per nm² at 3.48–3.70 Å", "structure": {"cell_A": [[5.605, 6.777, 0.0], [-5.605, 6.777, 0.0], [0.0, 0.0, 61.44]], "symbols": "Ba S S Pd Pd S S Ba Ba S S Pd Pd S S Ba Ba S S Pd Pd S S Ba Ba S S Pd Pd S S Ba Ba S S Pd Pd S S Ba Ba S S Pd Pd S S Ba Ba S S Pd Pd S S Ba Ba S S Pd Pd S S Ba Ba S S Pd Pd S S Ba Ba S S Pd Pd S S Ba F Ba F Ba F F F F Pd Pd F F F F F Ba Ba F F Ba Ba F F F F F Pd Pd F F F F F Ba Ba F F Ba Ba F F F F F Pd Pd F F F F F Ba Ba F F Ba Ba F F F F F Pd Pd F F F F F Ba Ba F F Ba Ba F F F F F Pd Pd F F F F Ba F Ba F", "substrate_atoms": 80, "positions_from_the_learned_potential_A": [[1.4, 3.39, 6.95], [-1.4, 8.39, 7.28], [4.2, 5.17, 7.28], [-2.8, 6.78, 8.33], [-0.0, 0.01, 8.33], [1.4, 5.17, 9.4], [-4.2, 8.4, 9.4], [-1.4, 10.17, 9.98], [-4.2, 6.78, 12.1], [-1.4, 11.77, 12.68], [-1.4, 8.56, 12.68], [2.8, 3.39, 13.71], [0.0, 3.39, 13.71], [1.4, 1.78, 14.74], [1.4, 5.0, 14.74], [-1.4, 6.78, 15.31], [1.4, 3.39, 17.44], [-1.4, 8.39, 18.01], [4.2, 5.17, 18.01], [-2.8, 6.78, 19.04], [0.0, 0.0, 19.04], [1.4, 5.17, 20.07], [-4.2, 8.39, 20.07], [-1.4, 10.17, 20.65], [-4.2, 6.78, 22.77], [-1.4, 11.77, 23.35], [-1.4, 8.56, 23.35], [2.8, 3.39, 24.38], [0.0, 3.39, 24.38], [1.4, 1.78, 25.4], [1.4, 5.0, 25.4], [-1.4, 6.78, 25.98], [1.43, 3.33, 28.08], [-1.44, 8.44, 28.64], [4.25, 5.16, 28.71], [-2.79, 6.79, 29.71], [-5.57, 6.79, 29.7], [1.37, 5.17, 30.53], [-4.15, 8.4, 30.73], [-1.43, 9.98, 31.61], [1.4, 10.17, 6.95], [4.2, 8.39, 7.28], [-1.4, 5.17, 7.28], [2.81, 6.78, 8.33], [-0.0, 6.78, 8.33], [-4.2, 5.17, 9.4], [1.4, 8.4, 9.4], [-1.4, 3.39, 9.98], [1.4, 6.78, 12.1], [-1.4, 5.0, 12.68], [-1.4, 1.78, 12.68], [2.8, 10.17, 13.71], [-0.0, 10.17, 13.71], [1.4, 8.56, 14.74], [1.4, 11.77, 14.74], [4.2, 6.78, 15.31], [1.4, 10.17, 17.44], [4.2, 8.39, 18.01], [-1.4, 5.17, 18.01], [2.8, 6.78, 19.04], [0.0, 6.78, 19.04], [-4.2, 5.17, 20.07], [1.4, 8.39, 20.07], [-1.4, 3.39, 20.65], [1.4, 6.78, 22.77], [-1.4, 5.0, 23.35], [-1.4, 1.78, 23.35], [2.8, 10.17, 24.38], [-0.0, 10.17, 24.38], [1.4, 8.56, 25.4], [1.4, 11.77, 25.4], [4.2, 6.78, 25.98], [1.38, 10.21, 28.16], [4.24, 8.42, 28.67], [-1.44, 5.14, 28.63], [2.79, 6.79, 29.58], [-0.03, 6.79, 29.58], [-4.17, 5.22, 30.82], [1.35, 8.37, 30.66], [-1.35, 3.46, 31.43], [0.5, 4.54, 54.49], [2.83, 4.82, 53.79], [1.99, 5.86, 51.64], [-0.74, 3.1, 52.81], [1.75, 2.96, 52.57], [3.97, 7.24, 53.34], [0.56, 8.44, 51.99], [-1.21, 10.65, 51.94], [0.74, 10.35, 51.57], [3.55, 7.1, 51.36], [2.7, 10.12, 51.26], [0.89, 12.25, 51.17], [3.07, 7.08, 49.5], [-2.68, 7.64, 50.28], [-0.12, 4.3, 50.56], [-0.23, 6.9, 50.05], [2.46, 3.33, 50.08], [-0.5, 1.45, 50.81], [-0.87, 9.21, 48.96], [-1.69, 3.02, 48.75], [-4.41, 6.43, 48.8], [-1.88, 5.62, 48.37], [0.83, 2.22, 48.31], [1.4, 10.62, 48.28], [2.72, 4.39, 47.62], [0.84, 6.45, 47.63], [2.78, 6.32, 47.26], [-0.03, 9.71, 47.26], [4.72, 6.19, 46.89], [2.84, 8.25, 46.89], [-1.42, 8.77, 46.23], [-0.93, 3.62, 46.23], [-3.72, 6.96, 46.18], [1.63, 2.8, 45.82], [-1.17, 6.19, 45.83], [0.82, 10.27, 45.56], [1.08, 5.13, 44.72], [0.27, 12.6, 44.46], [3.07, 9.21, 44.45], [0.01, 1.66, 44.1], [-2.77, 5.01, 44.06], [3.32, 6.63, 44.06], [-0.94, 7.16, 43.39], [-2.82, 9.22, 43.4], [-0.88, 9.09, 43.03], [1.92, 5.7, 43.03], [1.06, 8.95, 42.66], [-0.82, 11.02, 42.67], [0.53, 4.76, 42.0], [-4.58, 6.39, 42.0], [-1.77, 2.95, 41.95], [-2.02, 5.57, 41.59], [0.78, 2.18, 41.6], [2.77, 6.26, 41.34], [-2.58, 7.9, 40.49], [2.22, 8.59, 40.24], [-0.58, 11.98, 40.23], [-3.64, 4.43, 39.87], [-0.82, 1.0, 39.83], [-0.33, 9.4, 39.83], [1.01, 3.15, 39.16], [-0.87, 5.21, 39.17], [1.07, 5.08, 38.8], [-1.73, 8.47, 38.8], [3.01, 4.95, 38.43], [1.13, 7.01, 38.44], [-3.19, 7.58, 37.81], [3.01, 9.17, 37.72], [0.14, 12.58, 37.61], [-0.08, 1.63, 37.37], [-2.86, 5.04, 37.34], [-0.85, 8.99, 37.11], [-0.63, 4.1, 36.27], [-1.41, 11.24, 36.0], [1.33, 8.09, 36.15], [4.0, 7.16, 35.37], [1.13, 10.56, 35.76], [1.76, 5.49, 35.61], [-2.77, 5.85, 34.62], [-3.5, 8.39, 35.13], [-1.84, 7.56, 34.45], [0.66, 4.05, 34.78], [-0.13, 6.8, 33.85], [-0.89, 9.27, 34.17], [-0.44, 2.73, 33.88], [4.16, 7.87, 32.2], [-4.98, 7.01, 33.44], [2.03, 3.9, 33.34], [2.3, 6.52, 33.07], [-1.09, 11.9, 33.31]], "relaxed_positions_A": [[1.4, 3.39, 6.95], [-1.4, 8.39, 7.28], [4.2, 5.17, 7.28], [-2.8, 6.78, 8.33], [-0.0, 0.01, 8.33], [1.4, 5.17, 9.4], [-4.2, 8.4, 9.4], [-1.4, 10.17, 9.98], [-4.2, 6.78, 12.1], [-1.4, 11.77, 12.68], [-1.4, 8.56, 12.68], [2.8, 3.39, 13.71], [0.0, 3.39, 13.71], [1.4, 1.78, 14.74], [1.4, 5.0, 14.74], [-1.4, 6.78, 15.31], [1.4, 3.39, 17.44], [-1.4, 8.39, 18.01], [4.2, 5.17, 18.01], [-2.8, 6.78, 19.04], [0.0, 0.0, 19.04], [1.4, 5.17, 20.07], [-4.2, 8.39, 20.07], [-1.4, 10.17, 20.65], [-4.2, 6.78, 22.77], [-1.4, 11.77, 23.35], [-1.4, 8.56, 23.35], [2.8, 3.39, 24.38], [0.0, 3.39, 24.38], [1.4, 1.78, 25.4], [1.4, 5.0, 25.4], [-1.4, 6.78, 25.98], [1.42, 3.32, 28.07], [-1.44, 8.42, 28.67], [4.24, 5.16, 28.75], [-2.8, 6.78, 29.72], [-5.58, 6.78, 29.72], [1.36, 5.14, 30.52], [-4.16, 8.41, 30.73], [-1.41, 10.03, 31.53], [1.4, 10.17, 6.95], [4.2, 8.39, 7.28], [-1.4, 5.17, 7.28], [2.81, 6.78, 8.33], [-0.0, 6.78, 8.33], [-4.2, 5.17, 9.4], [1.4, 8.4, 9.4], [-1.4, 3.39, 9.98], [1.4, 6.78, 12.1], [-1.4, 5.0, 12.68], [-1.4, 1.78, 12.68], [2.8, 10.17, 13.71], [0.0, 10.17, 13.71], [1.4, 8.56, 14.74], [1.4, 11.77, 14.74], [4.2, 6.78, 15.31], [1.4, 10.17, 17.44], [4.2, 8.39, 18.01], [-1.4, 5.17, 18.01], [2.8, 6.78, 19.04], [0.0, 6.78, 19.04], [-4.2, 5.17, 20.07], [1.4, 8.39, 20.07], [-1.4, 3.39, 20.65], [1.4, 6.78, 22.77], [-1.4, 5.0, 23.35], [-1.4, 1.78, 23.35], [2.8, 10.17, 24.38], [0.0, 10.17, 24.38], [1.4, 8.56, 25.4], [1.4, 11.77, 25.4], [4.2, 6.78, 25.98], [1.38, 10.21, 28.13], [4.24, 8.41, 28.7], [-1.45, 5.15, 28.65], [2.78, 6.79, 29.59], [-0.03, 6.79, 29.6], [-4.18, 5.19, 30.82], [1.34, 8.39, 30.66], [-1.35, 3.45, 31.36], [0.52, 4.55, 54.46], [2.85, 4.83, 53.75], [2.01, 5.87, 51.61], [-0.72, 3.1, 52.78], [1.77, 2.97, 52.53], [3.99, 7.25, 53.31], [0.57, 8.45, 51.96], [-1.19, 10.66, 51.91], [0.76, 10.36, 51.54], [3.57, 7.11, 51.33], [2.72, 10.13, 51.23], [0.91, 12.26, 51.14], [3.09, 7.09, 49.47], [-2.66, 7.65, 50.25], [-0.1, 4.31, 50.53], [-0.21, 6.91, 50.02], [2.48, 3.34, 50.05], [-0.48, 1.46, 50.78], [-0.85, 9.22, 48.93], [-1.67, 3.03, 48.72], [-4.39, 6.44, 48.76], [-1.86, 5.63, 48.34], [0.85, 2.23, 48.28], [1.42, 10.62, 48.25], [2.74, 4.4, 47.59], [0.85, 6.46, 47.6], [2.8, 6.33, 47.23], [-0.01, 9.72, 47.23], [4.74, 6.2, 46.86], [2.85, 8.26, 46.86], [-1.41, 8.78, 46.2], [-0.91, 3.63, 46.2], [-3.7, 6.97, 46.15], [1.65, 2.81, 45.79], [-1.15, 6.2, 45.8], [0.84, 10.28, 45.53], [1.09, 5.14, 44.69], [0.29, 12.61, 44.43], [3.09, 9.22, 44.42], [0.03, 1.67, 44.07], [-2.76, 5.02, 44.03], [3.34, 6.64, 44.02], [-0.92, 7.17, 43.36], [-2.8, 9.23, 43.37], [-0.86, 9.1, 43.0], [1.94, 5.71, 43.0], [1.08, 8.96, 42.63], [-0.8, 11.03, 42.63], [0.54, 4.77, 41.97], [-4.57, 6.4, 41.97], [-1.75, 2.96, 41.92], [-2.01, 5.58, 41.56], [0.8, 2.19, 41.57], [2.79, 6.27, 41.3], [-2.56, 7.91, 40.46], [2.24, 8.6, 40.2], [-0.56, 11.99, 40.19], [-3.62, 4.44, 39.84], [-0.81, 1.01, 39.8], [-0.31, 9.41, 39.8], [1.03, 3.16, 39.13], [-0.85, 5.22, 39.14], [1.09, 5.09, 38.77], [-1.72, 8.48, 38.77], [3.03, 4.96, 38.4], [1.15, 7.02, 38.41], [-3.18, 7.57, 37.81], [3.03, 9.18, 37.74], [0.15, 12.57, 37.62], [-0.07, 1.62, 37.29], [-2.86, 5.04, 37.31], [-0.85, 8.98, 37.07], [-0.62, 4.1, 36.29], [-1.39, 11.27, 35.92], [1.37, 8.11, 36.1], [4.0, 7.18, 35.42], [1.13, 10.57, 35.75], [1.78, 5.5, 35.65], [-2.81, 5.89, 34.76], [-3.57, 8.42, 35.17], [-1.87, 7.6, 34.55], [0.69, 4.07, 34.81], [-0.12, 6.81, 34.06], [-0.93, 9.3, 34.17], [-0.39, 2.75, 33.88], [4.1, 7.93, 32.3], [-4.98, 7.03, 33.37], [2.09, 3.9, 33.41], [2.25, 6.51, 33.01], [-1.11, 11.94, 33.3]], "largest_force_eV_per_A": 0.06}, "notes_on_the_results": {"warnings": ["The slab of BaPdS₂ carries a field, by which its levels are put 0.13 eV higher at the interface than in its middle. The values are less sure for that.", "The slab of Ba₂PdF₆ carries a field, by which its levels are put 0.22 eV lower at the interface than in its middle. The values are less sure for that.", "Ba₂PdF₆'s bare levels, and so the dipole, are those of its partly filled plane, and may be far from a real surface's. So may the line-up, where the crystals hardly bond.", "The joined cell has rearranged, moving an atom of F in Ba₂PdF₆ by 2.8 Å, and another search could end elsewhere.", "Alone, the slab of Ba₂PdF₆ has rearranged, moving an atom of F by 1.8 Å. Its bare levels are that slab's, and the work is measured against it."]}, "run_times": ["structure search with the learned potential PET-MAD and D3 (170 atoms): 567 s on 16 vCPUs (AMD EPYC).", "r²SCAN+rVV10 potentials and edges of a bulk crystal in our DFT code, 2 runs (8 to 18 atoms): 8 to 9 s each on 16 vCPUs (AMD EPYC, Intel Xeon).", "HSE06 band edges of a bulk crystal in our DFT code, 2 runs (8 to 18 atoms): 12 to 13 s each on 16 vCPUs (AMD EPYC).", "r²SCAN+rVV10 relaxation of a slab in our DFT code, 3 runs (80 to 170 atoms): 80 to 477 s each on 16 vCPUs (Intel Xeon).", "r²SCAN+rVV10 single point of a slab in our DFT code (170 atoms): 320 s on 60 vCPUs (Intel Xeon).", "r²SCAN+rVV10 single point of a slab in our DFT code, 2 runs (80 to 90 atoms): 115 to 130 s each on 16 vCPUs (Intel Xeon)."]}